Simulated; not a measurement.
{"material": "P-3m1 Ag₂BaS₂(0001) on Pm-3m SrTiO₃(110)", "family": "junctions of semiconductors and insulators", "design": {"substrate": "SrTiO3", "film": "Ag2BaS2", "fit": 1}, "method": "One abrupt interface between two stoichiometric slabs in vacuum, at 0 K, with the film strained to the substrate. Indices are on the axes of each space group's standard setting. Each crystal was relaxed beforehand in r²SCAN+rVV10 in VASP. The learned potential PET-MAD ranked its faces and endings, and with D3 chose the arrangement, and but for magnetic metals and some other magnets set the film's thinning and inner displacements and each slab's far face, which DFT holds as they are. r²SCAN+rVV10 in our DFT code (PAW, 480 eV, dipole correction) relaxed up to 6 Å on each side of the interface, and the same atoms of each slab alone, for up to three pairs of endings. The values are those of the pair with the highest work of separation less the cost of its two cuts, which is the potential's less what the bare slabs gain in DFT. Band edges are those of the unstrained bulk crystals in HSE06, plus any spin–orbit shift from r²SCAN in VASP, lined up by the atoms' potentials in each slab's middle, and followed to the interface along any field there.", "check_against_measurements": {"summary": "The valence offsets were compared with published measurements on 103 pairs, whatever face was measured, and the conduction offsets on 40, many of them derived from measured gaps. They were 0.91 and 0.93 eV off (root mean square). Half of the valence offsets were within 0.38 eV, but 19 missed by over 1 eV, and the worst by 3.9 eV. Sorted afterwards, those with a face that is said to be made neutral by a partly filled plane, or with a warning of a field, did no better than predicting no change, and those with a gap of over 6 eV were about 1.2 eV off. The work and the dipole are unchecked. About a fifth of the library was added after this comparison: most of its magnets, ordered alloys and semimetals, every crystal of over 24 atoms, and those with Pr, Nd or a noble gas.", "properties": {"valence offset": {"bar": "missed, with a mean error in a change of 0.92 eV, against a bar of 0.35 and 1.76 for predicting no change", "least_change_taken_as_resolved": "0.95 eV"}, "conduction offset": {"bar": "missed, with a mean error in a change of 0.70 eV, against a bar of 0.35 and 1.42 for predicting no change", "least_change_taken_as_resolved": "0.95 eV"}}}, "warnings": ["Nothing tests how far the two crystals would react in time, or whether this interface could be grown. Other faces, endings or oxygen contents can give very different values."], "caution": "Some of these results are doubtful; see the notes after them.", "substrate": {"formula": "SrTiO3", "space_group": "Pm-3m", "lattice_lengths_A": [3.902, 3.902, 3.902], "face": "(110)", "cells_in_the_ending": 1, "outer_planes_before_relaxing": "O, SrTiO at 1.4 Å, O₂ at 2.8 Å (the cut goes through a plane of O₂, and leaves it partly filled, with O)", "on_the_relaxed_bare_face": "each element's outermost atom lies at a depth of 0.0 Å for O, 1.0 Å for Ti and 1.0 Å for Sr", "hse06_gap_eV": 3.34, "r2scan_rvv10_gap_without_spin_orbit_coupling_eV": 2.27, "spin_orbit_coupling_included": true, "bare_ionisation_energy_eV": 7.16, "bare_electron_affinity_eV": 3.83}, "film": {"formula": "Ag2BaS2", "space_group": "P-3m1", "lattice_lengths_A": [4.353, 4.353, 7.203], "face": "(0001)", "cells_in_the_ending": 1, "outer_planes_before_relaxing": "Ag, S at 0.9 Å, Ba at 2.7 Å", "on_the_relaxed_bare_face": "each element's outermost atom lies at a depth of 0.0 Å for Ag, 0.4 Å for S and 2.3 Å for Ba", "note": "The lattice lengths are the unstrained crystal's, and the bare levels the strained film's.", "hse06_gap_eV": 1.99, "r2scan_rvv10_gap_without_spin_orbit_coupling_eV": 1.36, "spin_orbit_coupling_included": true, "bare_ionisation_energy_eV": 5.63, "bare_electron_affinity_eV": 3.65}, "fit": "5 cells of Ag₂BaS₂(0001) on 4 of SrTiO₃(110), with [1-100] along [001], in 86.1 Å² and 240 atoms; the film is strained by +3.5% and +1.4% in the plane and −2.1% along its normal", "values": {"valence_offset_eV": 1.71, "conduction_offset_eV": 0.36, "work_of_separation_J_per_m2": 0.62, "shortest_distance_across_A": 2.27, "interface_dipole_eV": 0.18, "alignment": "staggered (type II), with the lower conduction edge in SrTiO₃ and the higher valence edge in Ag₂BaS₂"}, "standard_errors": {}, "definitions": {"valence_offset_eV": "The film's valence edge less the substrate's.", "conduction_offset_eV": "The film's conduction edge less the substrate's.", "work_of_separation_J_per_m2": "The energy to part the interface into two relaxed slabs, with the film still strained.", "shortest_distance_across_A": "The shortest distance between an atom of the substrate and one of the film.", "interface_dipole_eV": "How far joining raises the film's levels against the substrate's, from where a common vacuum level puts them."}, "search": ["the learned potential PET-MAD, with D3's dispersion, relaxed 32 placings, and has a work of separation of 0.65 J/m² for this one", "SrTiO₃ ends, before relaxing and in one cell of its face, in O, SrTiO at 1.4 Å, O₂ at 2.8 Å (the cut goes through a plane of O₂, and leaves it partly filled, with O)", "Ag₂BaS₂ ends, before relaxing and in one cell of its face, in Ag, S at 0.9 Å, Ba at 2.7 Å"], "other_endings": [], "bonding": "shortest distance across 2.27 Å (Ag–O, the film's atom first); contacts within 1.17 times their covalent radii and 0.7 Å of both atoms' shortest: Ag–O 3.5 per nm² at 2.27–2.41 Å, Ag–Ti 1.2 per nm² at 3.12 Å, S–Sr 2.3 per nm² at 3.23–3.42 Å, Ag–Sr 1.2 per nm² at 3.64 Å", "structure": {"cell_A": [[-7.804, 0.0, 0.0], [-3.902, -11.036, 0.0], [0.0, 0.0, 60.48]], "symbols": "O Sr Ti O O O Sr Ti O O O Sr Ti O O O Sr Ti O O O Sr Ti O O O Sr Ti O O O Sr Ti O O O Sr Ti O O O Sr Ti O O O Sr Ti O O O Sr Ti O O O Sr Ti O O O Sr Ti O O O Sr Ti O O O Sr Ti O O O Sr Ti O O O Sr Ti O O O Sr Ti O O O Sr Ti O O O Sr Ti O O O Sr Ti O O O Sr Ti O O O Sr Ti O O O Sr Ti O O O Sr Ti O O O Sr Ti O O O Sr Ti O O O Sr Ti O O Ag S Ba S Ag Ag S Ba S Ag Ag S Ba S Ag Ag S Ba S Ag Ag S Ba S Ag Ag S Ba S Ag Ag S Ba S Ag Ag S Ba S Ag Ag S Ba S Ag Ag S Ba S Ag Ag S Ba S Ag Ag S Ba S Ag Ag S Ba S Ag Ag S Ba S Ag Ag S Ba S Ag Ag S Ba S Ag Ag S Ba S Ag Ag S Ba S Ag Ag S Ba S Ag Ag S Ba S Ag", "substrate_atoms": 140, "positions_from_the_learned_potential_A": [[-5.85, -1.08, 6.94], [-7.8, -5.44, 8.02], [-5.85, -2.48, 7.97], [-7.8, -2.92, 7.85], [-5.85, -4.32, 9.26], [-5.85, -1.55, 9.52], [-7.8, -2.72, 10.79], [-5.85, -5.45, 10.75], [-7.8, -5.54, 10.75], [-5.85, -1.38, 12.14], [-5.85, -4.14, 12.14], [-7.8, -5.52, 13.52], [-5.85, -2.76, 13.52], [-7.8, -2.76, 13.52], [-5.85, -4.14, 14.9], [-5.85, -1.38, 14.9], [-7.8, -2.76, 16.28], [-5.85, -5.52, 16.28], [-7.8, -5.52, 16.28], [-5.85, -1.38, 17.66], [-5.85, -4.14, 17.66], [-7.8, -5.52, 19.04], [-5.85, -2.76, 19.04], [-7.8, -2.76, 19.04], [-5.84, -4.11, 20.5], [-5.85, -1.36, 20.35], [-7.8, -2.74, 21.71], [-5.86, -5.49, 21.81], [-7.8, -5.51, 21.82], [-5.82, -1.63, 22.97], [-5.78, -4.44, 23.38], [-7.78, -5.52, 24.51], [-5.86, -2.63, 24.46], [-7.81, -3.0, 24.48], [-5.91, -1.33, 25.64], [-1.95, -1.08, 6.94], [-3.9, -5.44, 8.02], [-1.95, -2.48, 7.97], [-3.9, -2.92, 7.85], [-1.95, -4.32, 9.26], [-1.95, -1.55, 9.52], [-3.9, -2.72, 10.79], [-1.95, -5.45, 10.75], [-3.9, -5.54, 10.75], [-1.95, -1.38, 12.14], [-1.95, -4.14, 12.14], [-3.9, -5.52, 13.52], [-1.95, -2.76, 13.52], [-3.9, -2.76, 13.52], [-1.95, -4.14, 14.9], [-1.95, -1.38, 14.9], [-3.9, -2.76, 16.28], [-1.95, -5.52, 16.28], [-3.9, -5.52, 16.28], [-1.95, -1.38, 17.66], [-1.95, -4.14, 17.66], [-3.9, -5.52, 19.04], [-1.95, -2.76, 19.04], [-3.9, -2.76, 19.04], [-1.96, -4.11, 20.5], [-1.95, -1.34, 20.34], [-3.91, -2.77, 21.72], [-1.98, -5.49, 21.82], [-3.9, -5.63, 21.77], [-1.99, -1.67, 22.93], [-2.02, -4.45, 23.38], [-3.92, -5.5, 24.82], [-1.94, -2.63, 24.45], [-3.9, -2.94, 24.64], [-1.9, -1.22, 25.53], [-5.85, -6.6, 6.94], [-7.8, -10.96, 8.02], [-5.85, -8.0, 7.97], [-7.8, -8.43, 7.85], [-5.85, -9.83, 9.26], [-5.85, -7.07, 9.52], [-7.8, -8.24, 10.79], [-5.85, -10.97, 10.75], [-3.9, -0.02, 10.75], [-5.85, -6.9, 12.14], [-5.85, -9.66, 12.14], [-3.9, 0.0, 13.52], [-5.85, -8.28, 13.52], [-7.8, -8.28, 13.52], [-5.85, -9.66, 14.9], [-5.85, -6.9, 14.9], [-7.8, -8.28, 16.28], [-1.95, 0.0, 16.28], [-3.9, 0.0, 16.28], [-5.85, -6.9, 17.66], [-5.85, -9.66, 17.66], [-3.9, 0.0, 19.04], [-5.85, -8.28, 19.04], [-7.8, -8.28, 19.04], [-5.84, -9.62, 20.51], [-5.88, -6.86, 20.34], [-7.82, -8.29, 21.69], [-5.86, -11.01, 21.82], [-3.9, -0.02, 21.8], [-5.93, -7.18, 22.95], [-5.83, -9.97, 23.4], [-3.91, -0.06, 24.63], [-5.88, -8.16, 24.45], [-7.81, -8.55, 24.63], [-5.9, -6.78, 25.58], [-9.75, -6.6, 6.94], [-3.9, -10.96, 8.02], [-9.75, -8.0, 7.97], [-3.9, -8.43, 7.85], [-9.75, -9.83, 9.26], [-9.76, -7.07, 9.52], [-3.9, -8.24, 10.79], [-9.75, -10.97, 10.75], [-7.8, -0.02, 10.75], [-9.76, -6.9, 12.14], [-9.76, -9.66, 12.14], [0.0, 0.0, 13.52], [-9.76, -8.28, 13.52], [-3.9, -8.28, 13.52], [-9.76, -9.66, 14.9], [-9.76, -6.9, 14.9], [-3.9, -8.28, 16.28], [-5.85, 0.0, 16.28], [0.0, 0.0, 16.28], [-9.76, -6.9, 17.66], [-9.76, -9.66, 17.66], [0.0, 0.0, 19.04], [-9.76, -8.28, 19.04], [-3.9, -8.28, 19.04], [-9.77, -9.63, 20.5], [-9.73, -6.87, 20.35], [-3.9, -8.27, 21.75], [-9.77, -11.0, 21.83], [-7.8, -0.07, 21.81], [-9.68, -7.16, 22.97], [-9.77, -9.94, 23.38], [-11.67, -10.97, 24.72], [-9.73, -8.1, 24.5], [-3.89, -8.41, 24.55], [-9.7, -6.72, 25.61], [-3.97, -0.95, 53.54], [-9.18, -9.78, 53.1], [-6.58, -9.78, 51.22], [-3.99, -0.95, 49.42], [-9.21, -9.78, 48.56], [-3.99, -0.95, 46.79], [-9.19, -9.78, 45.94], [-6.6, -9.78, 44.15], [-4.01, -0.95, 42.36], [-9.21, -9.78, 41.51], [-3.99, -0.95, 39.74], [-9.19, -9.78, 38.89], [-6.6, -9.78, 37.1], [-4.01, -0.95, 35.31], [-9.21, -9.78, 34.46], [-3.99, -0.95, 32.69], [-9.22, -9.78, 31.82], [-6.57, -9.78, 30.08], [-4.01, -0.87, 28.31], [-9.23, -9.74, 27.72], [-7.87, -3.16, 53.54], [-1.37, -0.95, 53.1], [-6.58, -0.95, 51.22], [-7.9, -3.16, 49.42], [-1.41, -0.95, 48.56], [-7.89, -3.16, 46.79], [-1.38, -0.95, 45.94], [-6.6, -0.95, 44.15], [-7.91, -3.16, 42.36], [-1.41, -0.95, 41.51], [-7.89, -3.16, 39.74], [-1.38, -0.95, 38.89], [-6.6, -0.95, 37.1], [-7.91, -3.16, 35.31], [-1.41, -0.95, 34.46], [-7.89, -3.16, 32.69], [-1.39, -0.97, 31.85], [-6.64, -0.98, 30.01], [-7.94, -3.27, 28.17], [-1.42, -1.05, 27.73], [-7.87, -7.58, 53.54], [-9.18, -5.37, 53.1], [-6.58, -5.37, 51.22], [-7.9, -7.58, 49.42], [-9.21, -5.37, 48.56], [-7.89, -7.58, 46.79], [-9.19, -5.37, 45.94], [-6.6, -5.37, 44.15], [-7.91, -7.57, 42.36], [-9.21, -5.37, 41.51], [-7.89, -7.58, 39.74], [-9.19, -5.37, 38.89], [-6.6, -5.37, 37.1], [-7.91, -7.57, 35.31], [-9.21, -5.37, 34.46], [-7.89, -7.58, 32.69], [-9.21, -5.38, 31.83], [-6.61, -5.36, 30.01], [-7.92, -7.62, 28.37], [-9.25, -5.48, 27.61], [-3.97, -5.37, 53.54], [-5.28, -3.16, 53.1], [-2.68, -3.16, 51.22], [-3.99, -5.37, 49.42], [-5.31, -3.16, 48.56], [-3.99, -5.37, 46.79], [-5.29, -3.16, 45.94], [-2.69, -3.16, 44.15], [-4.01, -5.37, 42.36], [-5.31, -3.16, 41.51], [-3.99, -5.37, 39.74], [-5.29, -3.16, 38.89], [-2.69, -3.16, 37.1], [-4.01, -5.37, 35.31], [-5.31, -3.16, 34.46], [-3.99, -5.37, 32.69], [-5.3, -3.15, 31.83], [-2.72, -3.17, 30.02], [-4.05, -5.26, 28.1], [-5.35, -3.0, 27.54], [-3.97, -9.78, 53.54], [-5.28, -7.58, 53.1], [-10.48, -7.58, 51.22], [-3.99, -9.78, 49.42], [-5.31, -7.58, 48.56], [-3.99, -9.78, 46.79], [-5.29, -7.57, 45.94], [-2.69, -7.57, 44.15], [-4.01, -9.78, 42.36], [-5.31, -7.58, 41.51], [-3.99, -9.78, 39.74], [-5.29, -7.57, 38.89], [-2.69, -7.57, 37.1], [-4.01, -9.78, 35.31], [-5.31, -7.58, 34.46], [-3.99, -9.78, 32.69], [-5.29, -7.56, 31.86], [-2.75, -7.55, 30.02], [-4.0, -9.8, 28.02], [-5.33, -7.61, 27.63]], "relaxed_positions_A": [[-5.85, -1.08, 6.94], [-7.8, -5.44, 8.02], [-5.85, -2.48, 7.97], [-7.8, -2.92, 7.85], [-5.85, -4.32, 9.26], [-5.85, -1.55, 9.52], [-7.8, -2.72, 10.79], [-5.85, -5.45, 10.75], [-7.8, -5.54, 10.75], [-5.85, -1.38, 12.14], [-5.85, -4.14, 12.14], [-7.8, -5.52, 13.52], [-5.85, -2.76, 13.52], [-7.8, -2.76, 13.52], [-5.85, -4.14, 14.9], [-5.85, -1.38, 14.9], [-7.8, -2.76, 16.28], [-5.85, -5.52, 16.28], [-7.8, -5.52, 16.28], [-5.85, -1.38, 17.66], [-5.85, -4.14, 17.66], [-7.8, -5.52, 19.04], [-5.85, -2.76, 19.04], [-7.8, -2.76, 19.04], [-5.84, -4.11, 20.49], [-5.85, -1.36, 20.35], [-7.8, -2.75, 21.71], [-5.85, -5.5, 21.8], [-7.8, -5.51, 21.81], [-5.81, -1.63, 22.97], [-5.78, -4.44, 23.37], [-7.79, -5.52, 24.5], [-5.87, -2.63, 24.46], [-7.81, -2.99, 24.46], [-5.91, -1.32, 25.63], [-1.95, -1.08, 6.94], [-3.9, -5.44, 8.02], [-1.95, -2.48, 7.97], [-3.9, -2.92, 7.85], [-1.95, -4.32, 9.26], [-1.95, -1.55, 9.52], [-3.9, -2.72, 10.79], [-1.95, -5.45, 10.75], [-3.9, -5.54, 10.75], [-1.95, -1.38, 12.14], [-1.95, -4.14, 12.14], [-3.9, -5.52, 13.52], [-1.95, -2.76, 13.52], [-3.9, -2.76, 13.52], [-1.95, -4.14, 14.9], [-1.95, -1.38, 14.9], [-3.9, -2.76, 16.28], [-1.95, -5.52, 16.28], [-3.9, -5.52, 16.28], [-1.95, -1.38, 17.66], [-1.95, -4.14, 17.66], [-3.9, -5.52, 19.04], [-1.95, -2.76, 19.04], [-3.9, -2.76, 19.04], [-1.96, -4.11, 20.49], [-1.95, -1.34, 20.33], [-3.91, -2.78, 21.72], [-1.97, -5.5, 21.82], [-3.9, -5.62, 21.75], [-2.0, -1.67, 22.92], [-2.02, -4.44, 23.37], [-3.91, -5.49, 24.82], [-1.95, -2.62, 24.44], [-3.89, -2.94, 24.63], [-1.9, -1.2, 25.51], [-5.85, -6.6, 6.94], [-7.8, -10.96, 8.02], [-5.85, -8.0, 7.97], [-7.8, -8.43, 7.85], [-5.85, -9.83, 9.26], [-5.85, -7.07, 9.52], [-7.8, -8.24, 10.79], [-5.85, -10.97, 10.75], [-3.9, -0.02, 10.75], [-5.85, -6.9, 12.14], [-5.85, -9.66, 12.14], [-3.9, 0.0, 13.52], [-5.85, -8.28, 13.52], [-7.8, -8.28, 13.52], [-5.85, -9.66, 14.9], [-5.85, -6.9, 14.9], [-7.8, -8.28, 16.28], [-1.95, 0.0, 16.28], [-3.9, 0.0, 16.28], [-5.85, -6.9, 17.66], [-5.85, -9.66, 17.66], [-3.9, 0.0, 19.04], [-5.85, -8.28, 19.04], [-7.8, -8.28, 19.04], [-5.84, -9.62, 20.5], [-5.88, -6.87, 20.34], [-7.82, -8.3, 21.7], [-5.85, -11.02, 21.83], [-3.9, -0.02, 21.79], [-5.93, -7.18, 22.94], [-5.83, -9.97, 23.39], [-3.92, -0.06, 24.66], [-5.88, -8.15, 24.45], [-7.81, -8.54, 24.62], [-5.91, -6.75, 25.55], [-9.75, -6.6, 6.94], [-3.9, -10.96, 8.02], [-9.75, -8.0, 7.97], [-3.9, -8.43, 7.85], [-9.75, -9.83, 9.26], [-9.76, -7.07, 9.52], [-3.9, -8.24, 10.79], [-9.75, -10.97, 10.75], [-7.8, -0.02, 10.75], [-9.76, -6.9, 12.14], [-9.76, -9.66, 12.14], [0.0, 0.0, 13.52], [-9.76, -8.28, 13.52], [-3.9, -8.28, 13.52], [-9.76, -9.66, 14.9], [-9.76, -6.9, 14.9], [-3.9, -8.28, 16.28], [-5.85, 0.0, 16.28], [0.0, 0.0, 16.28], [-9.76, -6.9, 17.66], [-9.76, -9.66, 17.66], [0.0, 0.0, 19.04], [-9.76, -8.28, 19.04], [-3.9, -8.28, 19.04], [-9.77, -9.63, 20.49], [-9.73, -6.88, 20.35], [-3.89, -8.28, 21.76], [-9.76, -11.0, 21.83], [-7.8, -0.06, 21.8], [-9.68, -7.16, 22.97], [-9.77, -9.94, 23.38], [-11.67, -10.96, 24.74], [-9.74, -8.09, 24.5], [-3.89, -8.39, 24.54], [-9.7, -6.69, 25.59], [-3.97, -0.94, 53.52], [-9.18, -9.77, 53.08], [-6.58, -9.77, 51.2], [-4.0, -0.94, 49.4], [-9.21, -9.77, 48.54], [-3.99, -0.94, 46.77], [-9.19, -9.77, 45.92], [-6.6, -9.77, 44.13], [-4.01, -0.94, 42.34], [-9.21, -9.77, 41.49], [-3.99, -0.94, 39.72], [-9.19, -9.77, 38.87], [-6.6, -9.77, 37.08], [-4.01, -0.94, 35.29], [-9.21, -9.77, 34.44], [-3.99, -0.94, 32.67], [-9.22, -9.76, 31.8], [-6.57, -9.76, 30.07], [-4.0, -0.84, 28.26], [-9.22, -9.71, 27.72], [-7.87, -3.15, 53.52], [-1.38, -0.94, 53.08], [-6.58, -0.94, 51.2], [-7.9, -3.15, 49.4], [-1.41, -0.94, 48.54], [-7.89, -3.15, 46.77], [-1.39, -0.94, 45.92], [-6.6, -0.94, 44.13], [-7.91, -3.14, 42.34], [-1.41, -0.94, 41.49], [-7.89, -3.15, 39.72], [-1.39, -0.94, 38.87], [-6.6, -0.94, 37.08], [-7.91, -3.14, 35.29], [-1.41, -0.94, 34.44], [-7.89, -3.15, 32.67], [-1.39, -0.95, 31.83], [-6.64, -0.96, 30.01], [-7.94, -3.25, 28.11], [-1.42, -1.04, 27.72], [-7.87, -7.56, 53.52], [-9.18, -5.35, 53.08], [-6.58, -5.35, 51.2], [-7.9, -7.56, 49.4], [-9.21, -5.35, 48.54], [-7.89, -7.56, 46.77], [-9.19, -5.35, 45.92], [-6.6, -5.35, 44.13], [-7.91, -7.56, 42.34], [-9.21, -5.35, 41.49], [-7.89, -7.56, 39.72], [-9.19, -5.35, 38.87], [-6.6, -5.35, 37.08], [-7.91, -7.56, 35.29], [-9.21, -5.35, 34.44], [-7.89, -7.56, 32.67], [-9.21, -5.36, 31.81], [-6.61, -5.35, 30.0], [-7.92, -7.6, 28.32], [-9.24, -5.43, 27.59], [-3.97, -5.35, 53.52], [-5.28, -3.15, 53.08], [-2.68, -3.15, 51.2], [-4.0, -5.35, 49.4], [-5.31, -3.15, 48.54], [-3.99, -5.35, 46.77], [-5.29, -3.14, 45.92], [-2.7, -3.14, 44.13], [-4.01, -5.35, 42.34], [-5.31, -3.15, 41.49], [-3.99, -5.35, 39.72], [-5.29, -3.14, 38.87], [-2.7, -3.14, 37.08], [-4.01, -5.35, 35.29], [-5.31, -3.15, 34.44], [-3.99, -5.35, 32.67], [-5.31, -3.14, 31.81], [-2.72, -3.15, 30.02], [-4.06, -5.24, 28.04], [-5.33, -2.96, 27.51], [-3.97, -9.77, 53.52], [-5.28, -7.56, 53.08], [-10.48, -7.56, 51.2], [-4.0, -9.77, 49.4], [-5.31, -7.56, 48.54], [-3.99, -9.77, 46.77], [-5.29, -7.56, 45.92], [-2.7, -7.56, 44.13], [-4.01, -9.77, 42.34], [-5.31, -7.56, 41.49], [-3.99, -9.77, 39.72], [-5.29, -7.56, 38.87], [-2.7, -7.56, 37.08], [-4.01, -9.77, 35.29], [-5.31, -7.56, 34.44], [-3.99, -9.77, 32.67], [-5.29, -7.54, 31.83], [-2.75, -7.53, 30.01], [-3.99, -9.79, 27.94], [-5.32, -7.62, 27.59]], "largest_force_eV_per_A": 0.015}, "notes_on_the_results": {"warnings": ["SrTiO₃'s bare levels, and so the dipole, are those of its partly filled plane, and may be far from a real surface's. So may the line-up, where the crystals hardly bond."]}, "run_times": ["structure search with the learned potential PET-MAD and D3 (240 atoms): 731 s on 16 vCPUs (AMD EPYC).", "r²SCAN+rVV10 potentials and edges of a bulk crystal in our DFT code, 2 runs (5 atoms): 4 to 6 s each on 16 vCPUs (AMD EPYC).", "HSE06 band edges of a bulk crystal in our DFT code, 2 runs (5 atoms): 5 to 7 s each on 16 vCPUs (AMD EPYC, Intel Xeon).", "r²SCAN+rVV10 relaxation of a slab in our DFT code, 3 runs (100 to 240 atoms): 57 to 1,766 s each on 16 vCPUs (AMD EPYC).", "r²SCAN+rVV10 single point of a slab in our DFT code, 3 runs (100 to 240 atoms): 64 to 859 s each on 16 vCPUs (AMD EPYC)."]}